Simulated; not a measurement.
{"formula": "AgW2O2F9", "space_group": "P2/c", "property": "orbital make-up of the electronic states", "method": {"name": "r²SCAN+rVV10, with Löwdin's projections of the states", "program": "our DFT code", "known_error": "In our tests on 61 crystals, our DFT code and VASP agreed within 0.05 eV on a centre and 1 point on a share nine times in ten, but another choice of orbitals often changes a share by 10 to 60% of itself, and typically moves a centre by 0.1 eV, or by 0.3 for an early metal's d and 0.7 for a metal's p."}, "notes": ["Our DFT code projects the states on free atoms' orbitals, made orthogonal by Löwdin's method, and our own script averages over energy, so counts and shares are approximate.", "A shell's centre is the mean energy of the middle 80% of its filled states, over all its element's atoms, and its marks are the means around their 10% and 90% points. Its count includes its share of the bonds, so a formally empty shell has one too.", "What a shell has below the lowest energy that is counted, as in the 2s bands of N, O and F, is left out, so its count can be short.", "Energies are from the valence-band top, and states are counted down to −12 eV. A shell may have gaps between its marks, so its centre is a mean and needn't be a level. Weight in a distant band can pull a mark far out, and the centre too.", "The shares of the highest filled and the lowest empty state are means over any states that are degenerate with them. Those within 0.3 eV can differ, since a flatter band nearby can outweigh that state.", "The rest of the states lies in shells that aren't named, such as most elements' outer s, or in no orbital, as between the atoms. Most metals' empty p shells aren't projected on, so their neighbours' counts and shares take in part of that weight.", "These states are calculated without spin–orbit coupling, which would split W 5d.", "The remaining notes are on the crystal's structure and ground state.", "r²SCAN+rVV10 puts Cu's and Ag's filled d levels too high, so such a compound's gap is typically 1 to 2 eV too narrow, and can close.", "With spin–orbit coupling a gap in r²SCAN+rVV10 is usually too narrow, so it needn't be nearer the real one than the gap without."], "values": {"filled_shells": {"Ag 4d": {"electrons_per_atom": 10.0, "centre_eV": -0.15, "lower_mark_eV": -0.8, "upper_mark_eV": 0.0}, "W 5d": {"electrons_per_atom": 2.9, "centre_eV": -5.08, "lower_mark_eV": -6.2, "upper_mark_eV": -2.3}, "O 2p": {"electrons_per_atom": 4.5, "centre_eV": -2.33, "lower_mark_eV": -4.7, "upper_mark_eV": -1.5}, "F 2p": {"electrons_per_atom": 5.5, "centre_eV": -3.87, "lower_mark_eV": -5.9, "upper_mark_eV": -2.3}}, "shares_within_0.3_eV_of_the_valence_band_top_percent": {"Ag 4d": 94, "F 2p": 5}, "shares_within_0.3_eV_of_the_conduction_band_bottom_percent": {"W 5d": 70, "F 2p": 26, "the rest": 4}, "shares_of_the_highest_filled_state_percent": {"Ag 4d": 92, "F 2p": 8}, "shares_of_the_lowest_empty_state_percent": {"W 5d": 69, "F 2p": 23, "the rest": 7}}, "structure": {"cell": {"a": 5.22, "b": 4.872, "c": 14.973, "beta": 104.08}, "sites": [["Ag", "2e", 0, 0.1601, 0.25], ["W", "4g", 0.3609, 0.2738, 0.6124], ["O", "4g", 0.2519, 0.3981, 0.5053], ["F", "2f", 0.5, 0.8959, 0.25], ["F", "4g", 0.1012, 0.4122, 0.6682], ["F", "4g", 0.1712, 0.0558, 0.1006], ["F", "4g", 0.3427, 0.0812, 0.9012], ["F", "4g", 0.4228, 0.4362, 0.3334]], "relaxed_in": "r²SCAN+rVV10", "starting_structure": "a guess, made by putting other elements into another crystal's structure, and relaxing or resizing it with learned potentials"}, "ground_state": {"method": "r²SCAN+rVV10", "program": "our DFT code", "energy_above_hull_meV_per_atom": 0, "magnetic_order": "none"}, "run_times": {"this_property": ["Our DFT code, r²SCAN+rVV10 single point with density of states (28 atoms, 75 k-points, 528-point k-mesh for the density of states): 64 s on 16 vCPUs (AMD EPYC)."]}}